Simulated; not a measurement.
{"material": "amorphous As₁₅S₈₅", "family": "chalcogenide glasses", "design": {"Ge": 0, "As": 15, "Sb": 0, "Si": 0, "Ga": 0, "chalcogens": {"S": 100}}, "nominal_atomic_percent": {"As": 15, "S": 85.0}, "method": "One small cell of this glass, which a learned potential quenched from the melt. r²SCAN-D3 in the DFT code relaxed the atoms without spin, in a cell whose volume the potential had set, and HSE06 was run on the result. A gap lies between a cell's highest filled and lowest empty levels at Γ. The gap without tail states leaves about four orbitals per hundred atoms out of each band. The formation energy is from the elements' crystals, with no correction. The quench is many orders of magnitude faster than any real melt's, and the glass has no hydrogen or pores, so a deposited film may be denser or lighter. This composition may crystallise or unmix when it is really melted. In tests r²SCAN-D3 lowered the potential's resting cells by 20 to 75 meV/atom, so the potential's structures are approximate.", "check_against_measurements": "None of these values has been checked against measurements.", "atoms_in_the_cell": {"As": 12, "S": 68}, "shows_crystalline_order": false, "formation_energy_ev_per_atom": 0.029, "r2scan_gap_ev": 2.01, "r2scan_gap_without_tail_states_ev": 2.385, "hse06_gap_ev": 2.755, "hse06_gap_without_tail_states_ev": 3.116, "relaxation": {"converged": true, "steps": 46, "energy_change_ev": -3.688, "largest_force_left_ev_per_angstrom": 0.052}, "structure_from_the_learned_potential": {"cubic_cell_side_angstrom": 13.026, "positions_angstrom": {"As": [[7.334, 0.953, 9.231], [12.325, 1.374, 8.647], [3.352, 8.947, 7.087], [7.76, 1.096, 2.265], [0.565, 10.791, 6.766], [2.6, 8.766, 10.187], [0.678, 4.255, 6.136], [9.929, 11.016, 0.976], [1.655, 4.605, 2.167], [3.555, 6.324, 12.65], [6.559, 7.905, 2.293], [7.127, 9.384, 7.104]], "S": [[2.675, 0.152, 10.025], [12.486, 6.674, 12.593], [1.156, 11.804, 9.961], [8.814, 8.147, 6.203], [9.528, 3.292, 8.311], [8.812, 7.792, 2.662], [9.794, 8.448, 10.044], [9.745, 3.399, 0.63], [5.533, 0.131, 8.09], [8.998, 6.561, 9.998], [7.002, 6.777, 9.497], [0.207, 9.395, 4.985], [8.052, 2.149, 7.435], [1.26, 0.071, 1.872], [6.227, 5.764, 1.57], [12.42, 12.831, 10.29], [12.174, 5.045, 11.387], [11.834, 5.518, 6.44], [10.486, 9.216, 6.698], [1.195, 4.605, 8.322], [3.07, 5.052, 3.898], [0.423, 2.887, 3.125], [5.927, 12.764, 2.517], [6.407, 12.542, 6.348], [1.829, 6.033, 5.217], [5.923, 7.533, 4.469], [4.812, 5.661, 7.521], [1.748, 1.384, 3.378], [4.37, 9.578, 9.027], [11.28, 2.235, 12.937], [12.873, 3.426, 12.465], [8.443, 9.569, 11.163], [6.224, 2.73, 10.195], [2.748, 11.013, 6.329], [10.791, 12.594, 2.391], [9.175, 11.433, 10.756], [3.332, 0.188, 11.982], [9.186, 12.922, 3.628], [11.301, 6.455, 1.202], [4.2, 3.715, 7.225], [9.53, 7.471, 0.732], [8.16, 4.118, 3.831], [5.301, 12.53, 11.861], [11.196, 9.651, 4.799], [6.834, 5.588, 7.808], [9.14, 12.541, 12.479], [10.018, 3.536, 4.564], [10.946, 5.401, 4.62], [5.848, 6.275, 12.633], [3.279, 3.332, 1.184], [1.462, 8.362, 8.244], [2.787, 3.359, 8.675], [3.243, 6.603, 10.454], [3.303, 4.072, 12.307], [2.395, 11.452, 2.457], [8.076, 11.449, 6.821], [8.563, 3.935, 12.072], [6.937, 2.631, 12.123], [1.854, 10.058, 1.037], [5.29, 10.8, 12.924], [6.53, 11.077, 1.531], [6.972, 2.452, 3.926], [5.905, 9.477, 5.133], [12.907, 9.694, 1.414], [11.295, 0.193, 6.971], [10.403, 2.051, 9.679], [11.897, 10.658, 12.916], [12.942, 12.808, 5.794]]}}, "structure_relaxed_by_dft": {"cubic_cell_side_angstrom": 13.026, "positions_angstrom": {"As": [[8.015, 1.047, 9.869], [12.962, 1.416, 7.993], [3.321, 8.973, 7.317], [7.632, 1.389, 2.942], [0.551, 10.863, 6.439], [2.484, 8.803, 10.33], [0.806, 4.337, 6.29], [10.316, 10.95, 1.277], [1.385, 4.371, 2.177], [3.33, 6.312, 12.545], [5.739, 8.108, 2.166], [7.063, 9.062, 6.818]], "S": [[3.187, 0.313, 9.881], [11.503, 6.362, 0.784], [1.536, 12.102, 9.719], [8.805, 7.774, 6.024], [9.818, 3.061, 7.713], [7.988, 8.659, 2.515], [9.822, 7.786, 9.709], [9.295, 2.512, 0.49], [6.661, 12.295, 9.29], [8.577, 6.256, 10.44], [6.845, 6.331, 9.443], [0.077, 9.296, 4.813], [8.728, 1.317, 7.746], [2.544, 0.238, 1.941], [5.858, 5.923, 1.699], [12.884, 0.241, 9.965], [11.94, 5.518, 11.98], [11.865, 5.489, 6.537], [10.407, 8.93, 6.454], [1.543, 5.005, 8.331], [2.94, 5.013, 3.71], [0.581, 2.523, 3.263], [5.879, 0.085, 3.557], [6.402, 12.208, 7.269], [1.771, 6.013, 5.047], [4.994, 7.827, 4.29], [5.254, 5.367, 6.768], [2.392, 1.518, 3.482], [4.151, 9.886, 9.259], [10.603, 2.431, 11.925], [12.283, 3.52, 12.379], [8.711, 9.532, 9.808], [6.51, 2.736, 10.053], [2.776, 10.819, 6.116], [10.737, 0.014, 2.118], [9.727, 11.039, 10.749], [3.805, 0.553, 11.789], [9.386, 0.038, 3.662], [9.489, 6.164, 1.082], [4.217, 3.575, 6.986], [8.636, 8.027, 0.688], [8.422, 4.373, 3.767], [5.299, 12.084, 12.038], [11.131, 9.752, 4.655], [7.102, 5.268, 7.571], [8.878, 11.521, 12.554], [10.491, 4.074, 3.781], [11.346, 5.751, 4.566], [5.584, 6.121, 12.697], [3.015, 3.351, 0.955], [1.342, 8.526, 8.378], [3.007, 3.584, 8.638], [3.394, 6.707, 10.36], [2.649, 4.182, 12.143], [2.247, 11.391, 2.93], [7.994, 11.123, 6.555], [7.761, 3.766, 12.934], [6.325, 2.567, 12.096], [2.016, 10.077, 1.391], [4.993, 11.187, 0.807], [6.426, 11.635, 2.202], [7.56, 2.794, 4.742], [5.799, 9.592, 4.983], [0.114, 9.37, 1.158], [11.602, 0.347, 6.541], [11.44, 2.885, 8.917], [12.109, 10.683, 12.96], [0.075, 12.757, 5.273]]}}, "run_times": ["a learned potential's quench at 0.5 K/ps in LAMMPS, 4 melts to a run, 4 runs (400 atoms): 6,266 to 6,352 s each on 4 vCPUs (AMD EPYC).", "a learned potential's quench of 6 small cells in LAMMPS (80 atoms): 259 s on 4 vCPUs (AMD EPYC).", "r²SCAN-D3 relaxation, 6 runs (80 atoms): 157 to 695 s each on 16 vCPUs (AMD EPYC, Intel Xeon).", "r²SCAN-D3 single point, 6 runs (80 atoms): 7 to 12 s each on 16 vCPUs (AMD EPYC).", "HSE06 single point, 6 runs (80 atoms): 15 to 25 s each on 16 vCPUs (AMD EPYC, Intel Xeon)."]}